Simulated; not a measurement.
{"subject": "Diffusion of In along the (11-22)[1-100] symmetric tilt boundary of Ru (hcp)", "series": ["Solutes and the host's own atoms diffusing along the (11-22)[1-100] symmetric tilt boundary of Ru (hcp), in which the moving element changes", "Diffusion of In along grain boundaries of Ru (hcp), in which the boundary changes", "Diffusion of In along the (11-22)[1-100] symmetric tilt boundary of metals, in which the host changes"], "method": "Plane-wave PAW r²SCAN, at a cutoff of 450 eV, with no spin–orbit coupling, zero-point energy, tunnelling or entropy. The periodic cell has 176 sites and one defect, 10.1 Å from its images. Its size is fixed, as are the atoms at its second boundary, 12.7 Å away. The perfect crystal's cell has 96 sites, and meshes that are about as dense. A learned potential proposed the defect's forms and the hops between them, some of several atoms at once, within about 4.5 Å of the boundary. An optimiser of ours then relaxed on r²SCAN's forces the forms that might be lowest, and the forms and saddles of the lowest routes, aiming at 0.03 eV/Å, on 4 k-points and with a Gaussian smearing of 0.25 eV. Those runs had no spin. It passed by those of the host's hops that the potential, corrected by the case's DFT results, put about 0.3 eV or more under their route's top. Hops in which atoms pass from site to site in a ring round the cell were left out. Each relaxed hop was traced from end to end, in steps that move no atom by more than about 1 Å, so a short one may have no points but its ends and its top. No frequencies were calculated. Each energy is a single point on 25 k-points, with a search for lower electronic states, extrapolated from a smearing of 0.15 eV. There the program solves a few k-points and interpolates to the rest, and the search's trials take a coarser mesh. The other methods are such single points on r²SCAN's deciding structures, on 25 k-points, scaled to their own volume of Ru: PBEsol (360 eV, lengths × 0.9954) and RPBE (360 eV, lengths × 1.0116). Lengths, charges and moments are r²SCAN's. A route is a chain of hops that carries In on without end, at least partly along the named direction, and its migration barrier is its highest point over that defect's lowest form. A guest and its vacancy or extra atom travel together, within about half the cell's width, so routes on which they part are left out. Each activation energy counts from the lowest state in its own cell, so where the boundary binds the mover it can have a higher one than the crystal and still carry more. An activation energy adds the cost of forming that defect from the lowest state of In in the same cell, with the host's atoms taken from or given to the perfect crystal.", "known_errors": "In random cases without a gap, a second search, twice as hard and on another potential, changed the easiest direction's value by 0.03 eV on average (2% of the mean value), and by over 0.1 eV in 4 of 32, and the other direction's by 0.02 eV on average (1% of the mean value), and by over 0.1 eV in 3 of 32. In tests, mostly of metals' grain boundaries, a new search in a cell of about twice the area changed the easiest direction's value by 0.15 eV on average (8% of the mean value), and by over 0.1 eV in 7 of 12, and the other direction's by 0.13 eV on average (6% of the mean value), and by over 0.1 eV in 3 of 11. One ordered boundary or interface at 0 K isn't a real one, which is more disordered and has many routes.", "lab_check": "This sort missed its lab check, of activation energies in metals. Differences between guests in one metal were off by 0.41 eV, or 148% of their measured size. Differences between metals' self-diffusion were off by 0.50 eV, or 54% of their measured size. Most guests' measurements are of the triple product, which includes segregation, and were compared with the route's top over the guest in the perfect crystal. The median of three of our higher-energy boundaries stood for a polycrystal. Each was taken in its easiest direction, though a real polycrystal needs the harder ones too.", "clean_boundary": {"method": "r²SCAN", "crystal": "hcp", "disorientation_deg": 64.8, "energy_J_m2": 0.768, "excess_volume_A": 0.13, "work_of_separation_J_m2": 6.07, "roomiest_hole_radius_A": 2.03, "roomiest_hole_radius_in_the_bulk_A": 1.89, "repeat_in_coincidence_cells": 1, "found_by": "A search of 2,347 trials on interatomic potentials, ranked by the learned PET-MAD, varied the grains' slide, the boundary's number of atoms and its repeat, at the crystal's composition. r²SCAN relaxed the lowest candidates, and this is the lowest of those that ended soundly, or the simplest that ties with it."}, "in_the_perfect_crystal": [{"defect": "In on a site", "searched": {"PET-MAD": {"starts": 5, "forms": 1}, "r²SCAN": {"forms": 1}}, "forms": [{"form": "A", "In": {"neighbours_A": {"Ru": [2.72, 2.72, 2.72, 2.72, 2.72, 2.72, 2.76, 2.76, 2.76, 2.76, 2.77, 2.77]}, "next_atom_beyond_those_A": 3.78, "Voronoi_volume_A3": 14.6, "from_the_nearest_Ru_site_A": 0.0, "Bader_charge_e": 0.59}, "over_the_lowest_form_eV": {"r²SCAN": 0.0}}], "lowest_form_over_the_lowest_state_of_In_here_eV": {"r²SCAN": 0.0, "PBEsol": 0.0, "RPBE": 0.0}}, {"defect": "In in place of Ru, with one Ru vacancy", "searched": {"PET-MAD": {"starts": 40, "forms": 9, "paths": 34}, "r²SCAN": {"forms": 3, "paths": 3, "further_tops_looked_at": 1}}, "forms": [{"form": "A", "In": {"neighbours_A": {"Ru": [2.67, 2.67, 2.7, 2.7, 2.76, 2.76, 2.77, 2.82, 2.82, 2.83, 2.83]}, "next_atom_beyond_those_A": 3.67, "Voronoi_volume_A3": 16.2, "from_the_nearest_Ru_site_A": 0.16, "Bader_charge_e": 0.57}, "emptiest_Ru_site_before_it_was_emptied": {"neighbours_A": {"Ru": [2.64, 2.64, 2.64, 2.64, 2.64, 2.64, 2.7, 2.7, 2.7, 2.7, 2.7, 2.7]}, "next_atom_beyond_those_A": 3.78, "Voronoi_volume_A3": 13.5}, "nearest_atom_to_that_site_now_A": 2.48, "In_to_that_A": 2.48, "over_the_lowest_form_eV": {"r²SCAN": 0.0}}, {"form": "B", "In": {"neighbours_A": {"Ru": [2.68, 2.68, 2.71, 2.71, 2.71, 2.73, 2.77, 2.77, 2.81, 2.82, 2.91]}, "next_atom_beyond_those_A": 3.66, "Voronoi_volume_A3": 16.0, "from_the_nearest_Ru_site_A": 0.14, "Bader_charge_e": 0.55}, "emptiest_Ru_site_before_it_was_emptied": {"neighbours_A": {"Ru": [2.64, 2.64, 2.64, 2.64, 2.64, 2.64, 2.7, 2.7, 2.7, 2.7, 2.7, 2.7]}, "next_atom_beyond_those_A": 3.78, "Voronoi_volume_A3": 13.5}, "nearest_atom_to_that_site_now_A": 2.57, "In_to_that_A": 2.57, "over_the_lowest_form_eV": {"r²SCAN": 0.08}}], "lowest_form_over_the_lowest_state_of_In_here_eV": {"r²SCAN": 2.29, "PBEsol": 2.49, "RPBE": 2.14}, "main_hops": [{"hop": 1, "between_forms": ["B", "B"], "atoms_that_move_A": [["In", 2.43]], "In_at_the_top": {"neighbours_A": {"Ru": [2.48, 2.53, 2.53, 2.59, 2.91, 2.91, 2.91, 2.91]}, "next_atom_beyond_those_A": 3.49, "Voronoi_volume_A3": 17.8, "Bader_charge_e": 0.62}, "top_over_its_two_ends_eV": {"r²SCAN": [0.97, 0.97]}, "top_over_the_lowest_form_eV": {"r²SCAN": 1.05}}, {"hop": 2, "between_forms": ["B", "one that isn't listed"], "atoms_that_move_A": [["Ru", 2.6]], "Ru_at_the_top": {"neighbours_A": {"Ru": [2.39, 2.44, 2.44, 2.53, 2.79, 2.79, 2.84, 2.84]}, "next_atom_beyond_those_A": 3.44, "Voronoi_volume_A3": 16.8, "Bader_charge_e": 0.07}, "top_over_the_lowest_form_eV": {"r²SCAN": 2.45}}, {"hop": 3, "between_forms": ["B", "B"], "atoms_that_move_A": [["Ru", 2.8]], "Ru_at_the_top": {"neighbours_A": {"Ru": [2.34, 2.48, 2.48, 2.79, 2.79, 2.79, 2.79], "In": [2.63]}, "next_atom_beyond_those_A": 3.43, "Voronoi_volume_A3": 16.9, "Bader_charge_e": 0.0}, "top_over_its_two_ends_eV": {"r²SCAN": [2.39, 2.39]}, "top_over_the_lowest_form_eV": {"r²SCAN": 2.47}}], "lowest_route_in_any_direction": {"hops_in_a_repeat": 5, "repeat_A": 2.7, "highest_hop": 3, "migration_barrier_eV": {"r²SCAN": 2.47, "PBEsol": 2.56, "RPBE": 2.29}}}, {"defect": "In as an interstitial, or on a site beside an interstitial Ru atom", "not_calculated": "The learned potential put this defect's forms, and any routes that it found, over 1 eV above another's."}], "at_the_boundary": [{"defect": "In on a site", "searched": {"PET-MAD": {"starts": 20, "forms": 4}, "r²SCAN": {"forms": 2}}, "forms": [{"form": "A", "In": {"height_A": 0.0, "neighbours_A": {"Ru": [2.69, 2.77, 2.77, 2.77, 2.77, 2.78, 2.78, 2.78, 2.78, 2.78, 2.82, 2.82]}, "next_atom_beyond_those_A": 3.73, "Voronoi_volume_A3": 15.4, "from_the_nearest_Ru_site_A": 0.09, "Bader_charge_e": 0.58}, "over_the_lowest_form_eV": {"r²SCAN": 0.0}}], "lowest_form_over_the_lowest_state_of_In_here_eV": {"r²SCAN": 0.0, "PBEsol": 0.0, "RPBE": 0.0}}, {"defect": "In in place of Ru, with one Ru vacancy", "searched": {"PET-MAD": {"starts": 164, "forms": 133, "paths": 466}, "r²SCAN": {"forms": 12, "paths": 11, "further_tops_looked_at": 3}}, "forms": [{"form": "A", "In": {"height_A": 0.74, "neighbours_A": {"Ru": [2.64, 2.66, 2.71, 2.71, 2.75, 2.88, 2.89, 3.0, 3.02, 3.14, 3.26, 3.3]}, "next_atom_beyond_those_A": 3.64, "Voronoi_volume_A3": 18.1, "from_the_nearest_Ru_site_A": 0.51, "Bader_charge_e": 0.61}, "emptiest_Ru_site_before_it_was_emptied": {"height_A": 1.25, "neighbours_A": {"Ru": [2.5, 2.61, 2.63, 2.65, 2.65, 2.67, 2.67, 2.67, 2.68, 2.75, 2.76]}, "next_atom_beyond_those_A": 3.64, "Voronoi_volume_A3": 13.8}, "nearest_atom_to_that_site_now_A": 2.0, "In_to_that_A": 2.0, "over_the_lowest_form_eV": {"r²SCAN": 0.0}}, {"form": "B", "In": {"height_A": 0.06, "neighbours_A": {"Ru": [2.68, 2.72, 2.75, 2.77, 2.77, 2.79, 2.79, 2.81, 2.83, 2.84, 2.87]}, "next_atom_beyond_those_A": 3.74, "Voronoi_volume_A3": 16.5, "from_the_nearest_Ru_site_A": 0.14, "Bader_charge_e": 0.53}, "emptiest_Ru_site_before_it_was_emptied": {"height_A": 1.25, "neighbours_A": {"Ru": [2.5, 2.61, 2.63, 2.65, 2.65, 2.67, 2.67, 2.67, 2.68, 2.75, 2.76]}, "next_atom_beyond_those_A": 3.64, "Voronoi_volume_A3": 13.8}, "nearest_atom_to_that_site_now_A": 2.44, "In_to_that_A": 2.63, "over_the_lowest_form_eV": {"r²SCAN": 0.22}}, {"form": "C", "In": {"height_A": 1.22, "neighbours_A": {"Ru": [2.58, 2.63, 2.64, 2.71, 2.75, 2.82, 2.89, 2.89, 2.91, 2.93]}, "next_atom_beyond_those_A": 3.34, "Voronoi_volume_A3": 17.0, "from_the_nearest_Ru_site_A": 0.29, "Bader_charge_e": 0.57}, "emptiest_Ru_site_before_it_was_emptied": {"height_A": 1.25, "neighbours_A": {"Ru": [2.5, 2.61, 2.63, 2.65, 2.65, 2.67, 2.67, 2.67, 2.68, 2.75, 2.76]}, "next_atom_beyond_those_A": 3.64, "Voronoi_volume_A3": 13.8}, "nearest_atom_to_that_site_now_A": 2.36, "In_to_that_A": 2.36, "over_the_lowest_form_eV": {"r²SCAN": 0.26}}, {"form": "D", "In": {"height_A": 1.21, "neighbours_A": {"Ru": [2.58, 2.65, 2.65, 2.69, 2.75, 2.76, 2.79, 2.9, 2.95, 2.96]}, "next_atom_beyond_those_A": 3.33, "Voronoi_volume_A3": 16.9, "from_the_nearest_Ru_site_A": 0.3, "Bader_charge_e": 0.57}, "emptiest_Ru_site_before_it_was_emptied": {"height_A": 1.25, "neighbours_A": {"Ru": [2.5, 2.61, 2.63, 2.65, 2.65, 2.67, 2.67, 2.67, 2.68, 2.75, 2.76]}, "next_atom_beyond_those_A": 3.64, "Voronoi_volume_A3": 13.8}, "nearest_atom_to_that_site_now_A": 2.36, "In_to_that_A": 2.36, "over_the_lowest_form_eV": {"r²SCAN": 0.28}}, {"form": "E", "In": {"height_A": 1.17, "neighbours_A": {"Ru": [2.58, 2.66, 2.71, 2.74, 2.74, 2.76, 2.79, 2.8, 2.82, 2.82]}, "next_atom_beyond_those_A": 3.54, "Voronoi_volume_A3": 16.6, "from_the_nearest_Ru_site_A": 0.15, "Bader_charge_e": 0.53}, "emptiest_Ru_site_before_it_was_emptied": {"height_A": 0.0, "neighbours_A": {"Ru": [2.65, 2.65, 2.67, 2.67, 2.69, 2.69, 2.73, 2.73, 2.75, 2.75, 2.76, 2.76]}, "next_atom_beyond_those_A": 3.81, "Voronoi_volume_A3": 14.2}, "nearest_atom_to_that_site_now_A": 2.52, "In_to_that_A": 2.52, "over_the_lowest_form_eV": {"r²SCAN": 0.72}}, {"form": "F", "In": {"height_A": 1.23, "neighbours_A": {"Ru": [2.59, 2.7, 2.71, 2.72, 2.73, 2.73, 2.73, 2.75, 2.76, 2.77, 2.81]}, "next_atom_beyond_those_A": 3.62, "Voronoi_volume_A3": 15.0, "from_the_nearest_Ru_site_A": 0.03, "Bader_charge_e": 0.53}, "emptiest_Ru_site_before_it_was_emptied": {"height_A": 1.25, "neighbours_A": {"Ru": [2.5, 2.61, 2.63, 2.65, 2.65, 2.67, 2.67, 2.67, 2.68, 2.75, 2.76]}, "next_atom_beyond_those_A": 3.64, "Voronoi_volume_A3": 13.8}, "nearest_atom_to_that_site_now_A": 2.27, "In_to_that_A": 3.63, "over_the_lowest_form_eV": {"r²SCAN": 0.87}}, {"form": "G", "In": {"height_A": 1.2, "neighbours_A": {"Ru": [2.59, 2.68, 2.71, 2.72, 2.72, 2.74, 2.75, 2.79, 2.81, 2.83]}, "next_atom_beyond_those_A": 3.58, "Voronoi_volume_A3": 16.4, "from_the_nearest_Ru_site_A": 0.11, "Bader_charge_e": 0.53}, "emptiest_Ru_site_before_it_was_emptied": {"height_A": 0.0, "neighbours_A": {"Ru": [2.65, 2.65, 2.67, 2.67, 2.69, 2.69, 2.73, 2.73, 2.75, 2.75, 2.76, 2.76]}, "next_atom_beyond_those_A": 3.81, "Voronoi_volume_A3": 14.2}, "nearest_atom_to_that_site_now_A": 2.62, "In_to_that_A": 2.65, "over_the_lowest_form_eV": {"r²SCAN": 0.93}}, {"form": "H", "In": {"height_A": 1.24, "neighbours_A": {"Ru": [2.58, 2.68, 2.71, 2.71, 2.73, 2.74, 2.75, 2.75, 2.76, 2.79, 2.83]}, "next_atom_beyond_those_A": 3.64, "Voronoi_volume_A3": 15.0, "from_the_nearest_Ru_site_A": 0.02, "Bader_charge_e": 0.53}, "emptiest_Ru_site_before_it_was_emptied": {"height_A": 1.25, "neighbours_A": {"Ru": [2.5, 2.61, 2.63, 2.65, 2.65, 2.67, 2.67, 2.67, 2.68, 2.75, 2.76]}, "next_atom_beyond_those_A": 3.64, "Voronoi_volume_A3": 13.8}, "nearest_atom_to_that_site_now_A": 2.37, "In_to_that_A": 3.63, "over_the_lowest_form_eV": {"r²SCAN": 1.02}}], "lowest_form_over_the_lowest_state_of_In_here_eV": {"r²SCAN": 1.78, "PBEsol": 1.91, "RPBE": 1.61}, "main_hops": [{"hop": 1, "between_forms": ["C", "D"], "atoms_that_move_A": [["In", 2.07]], "In_at_the_top": {"height_A": 1.08, "neighbours_A": {"Ru": [2.54, 2.57, 2.59, 2.68, 2.72, 2.88, 3.0, 3.05, 3.1]}, "next_atom_beyond_those_A": 3.33, "Voronoi_volume_A3": 18.0, "Bader_charge_e": 0.6}, "top_over_its_two_ends_eV": {"r²SCAN": [0.19, 0.18]}, "top_over_the_lowest_form_eV": {"r²SCAN": 0.46}}, {"hop": 2, "between_forms": ["B", "G"], "atoms_that_move_A": [["In", 2.53]], "In_at_the_top": {"height_A": 0.67, "neighbours_A": {"Ru": [2.45, 2.49, 2.64, 2.65, 2.75, 2.87]}, "next_atom_beyond_those_A": 3.21, "Voronoi_volume_A3": 18.4, "Bader_charge_e": 0.59}, "top_over_its_two_ends_eV": {"r²SCAN": [1.49, 0.79]}, "top_over_the_lowest_form_eV": {"r²SCAN": 1.72}}, {"hop": 3, "between_forms": ["A", "H"], "atoms_that_move_A": [["Ru", 2.53]], "Ru_at_the_top": {"height_A": 1.14, "neighbours_A": {"Ru": [2.44, 2.47, 2.52, 2.74, 2.89, 2.94, 2.96], "In": [2.62]}, "next_atom_beyond_those_A": 3.13, "Voronoi_volume_A3": 17.1, "Bader_charge_e": -0.03}, "top_over_its_two_ends_eV": {"r²SCAN": [1.89, 0.87]}, "top_over_the_lowest_form_eV": {"r²SCAN": 1.89}}, {"hop": 4, "between_forms": ["one that isn't listed", "one that isn't listed"], "atoms_that_move_A": [["Ru", 2.74]], "Ru_at_the_top": {"height_A": 0.73, "neighbours_A": {"Ru": [2.36, 2.45, 2.46]}, "next_atom_beyond_those_A": 2.75, "Voronoi_volume_A3": 17.3, "Bader_charge_e": 0.11}, "top_over_the_lowest_form_eV": {"r²SCAN": 2.25}}, {"hop": 5, "between_forms": ["E", "F"], "atoms_that_move_A": [["Ru", 2.75]], "Ru_at_the_top": {"height_A": 0.64, "neighbours_A": {"Ru": [2.32, 2.44, 2.53, 2.78, 2.78, 2.92, 3.0], "In": [2.9]}, "next_atom_beyond_those_A": 3.32, "Voronoi_volume_A3": 17.6, "Bader_charge_e": 0.08}, "top_over_its_two_ends_eV": {"r²SCAN": [1.6, 1.45]}, "top_over_the_lowest_form_eV": {"r²SCAN": 2.32}}], "lowest_route_along_[1-100]": {"hops_in_a_repeat": 17, "repeat_A": {"[1-100]": 4.68, "[11-2-3]": 5.05}, "highest_hop": 5, "migration_barrier_eV": {"r²SCAN": 2.32, "PBEsol": 2.44, "RPBE": 2.2}}, "lowest_route_along_[11-2-3]": {"hops_in_a_repeat": 10, "repeat_A": {"[1-100]": 0.0, "[11-2-3]": 5.05}, "highest_hop": 3, "migration_barrier_eV": {"r²SCAN": 1.89, "PBEsol": 1.95, "RPBE": 1.79}}}, {"defect": "In as an interstitial, or on a site beside an interstitial Ru atom", "not_calculated": "The learned potential put this defect's forms, and any routes that it found, over 1 eV above another's."}], "result": {"in the perfect crystal": {"carried_in_r²SCAN_by": "In in place of Ru, with one Ru vacancy", "activation_energy_eV": {"r²SCAN": 4.77, "PBEsol": 5.04, "RPBE": 4.43}}, "along [1-100]": {"carried_in_r²SCAN_by": "In in place of Ru, with one Ru vacancy", "activation_energy_eV": {"r²SCAN": 4.09, "PBEsol": 4.35, "RPBE": 3.81}}, "along [11-2-3]": {"carried_in_r²SCAN_by": "In in place of Ru, with one Ru vacancy", "activation_energy_eV": {"r²SCAN": 3.66, "PBEsol": 3.86, "RPBE": 3.41}}, "easiest_top_over_the_lowest_state_in_the_perfect_crystal_eV": {"r²SCAN": 3.07, "PBEsol": 3.25, "RPBE": 2.84}, "easiest_direction_less_the_perfect_crystal_eV": {"r²SCAN": -1.1, "PBEsol": -1.18, "RPBE": -1.03}, "with_the_segregation_energy_counted": {"about": "That difference plus the segregation energy is the change in the activation energy of the flux of In, while it's dilute and in equilibrium with the perfect crystal. A strongly bound one soon fills its sites, and then gains less.", "easiest_direction_less_the_perfect_crystal_eV": {"r²SCAN": -1.7, "PBEsol": -1.8, "RPBE": -1.59}, "agreement": "The methods agree on the sign. In r²SCAN, PBEsol and RPBE that flux has a lower activation energy along the boundary. They span 0.21 eV, or 12% of the largest."}, "log10_rates": {"about": "The common logarithm of (kT/h) exp(−E/kT), per second, with that activation energy as E. The prefactor is assumed, and entropies and correlation are left out, so it may be off by a few powers of ten.", "at_100_C": {"easiest direction": {"r²SCAN": -36.5, "PBEsol": -39.2, "RPBE": -33.2, "spread": 6.0}, "perfect crystal": {"r²SCAN": -51.5, "PBEsol": -55.2, "RPBE": -46.9, "spread": 8.3}}, "at_400_C": {"easiest direction": {"r²SCAN": -14.3, "PBEsol": -15.8, "RPBE": -12.4, "spread": 3.4}, "perfect crystal": {"r²SCAN": -22.6, "PBEsol": -24.6, "RPBE": -20.0, "spread": 4.6}}}}, "structures": {"of": "In in place of Ru, with one Ru vacancy, at the boundary, relaxed in r²SCAN", "cell_A": [[9.3673, 5.0477, 0.0], [0.0, 10.0955, 0.0], [0.0, 0.0, 25.3809]], "boundary_at_z_A": 12.69, "symbols": "Ru Ru Ru Ru Ru Ru Ru Ru Ru Ru Ru Ru Ru Ru Ru Ru Ru Ru Ru Ru Ru Ru Ru Ru Ru Ru Ru Ru Ru Ru Ru Ru Ru Ru Ru Ru Ru Ru Ru Ru Ru Ru Ru Ru Ru Ru Ru Ru Ru Ru Ru Ru Ru Ru Ru Ru Ru Ru Ru Ru Ru Ru Ru Ru Ru Ru Ru Ru Ru Ru Ru Ru Ru Ru Ru Ru Ru Ru Ru Ru Ru Ru Ru Ru Ru Ru Ru Ru Ru Ru Ru Ru Ru Ru Ru Ru Ru Ru Ru Ru Ru Ru Ru Ru Ru Ru Ru Ru Ru Ru Ru Ru Ru Ru Ru Ru Ru Ru Ru Ru Ru Ru Ru Ru Ru Ru Ru Ru Ru Ru Ru Ru Ru Ru Ru Ru Ru Ru Ru Ru Ru Ru Ru Ru Ru Ru Ru Ru Ru Ru Ru Ru Ru Ru Ru Ru Ru Ru Ru Ru Ru Ru Ru Ru Ru Ru Ru Ru Ru Ru Ru Ru Ru Ru In", "lowest_form_A": [[0.76, 2.33, 0.0], [1.58, 4.86, 0.0], [3.11, 3.06, 1.25], [3.92, 0.54, 1.25], [3.11, 3.06, 24.13], [3.92, 0.54, 24.13], [0.76, 7.38, 0.0], [1.58, 9.9, 0.0], [3.11, 8.11, 1.25], [3.92, 5.59, 1.25], [3.11, 8.11, 24.13], [3.92, 5.59, 24.13], [5.45, 7.38, 0.0], [6.26, 9.9, 0.0], [7.79, 8.11, 1.25], [8.6, 5.59, 1.25], [7.79, 8.11, 24.13], [8.6, 5.59, 24.13], [5.45, 12.43, 0.0], [6.26, 14.95, 0.0], [7.79, 13.16, 1.25], [8.6, 10.64, 1.25], [7.79, 13.16, 24.13], [8.6, 10.64, 24.13], [1.58, 1.25, 2.32], [0.76, 3.77, 2.33], [3.91, 1.97, 3.51], [3.12, 4.5, 3.51], [1.56, 2.69, 4.63], [0.78, 0.17, 4.63], [3.9, 3.43, 5.79], [3.12, 0.91, 5.78], [0.77, 1.63, 6.91], [1.56, 4.14, 6.91], [3.12, 2.36, 8.08], [3.9, 4.88, 8.07], [0.79, 3.09, 9.21], [1.57, 0.55, 9.18], [3.92, 1.27, 10.35], [3.11, 3.82, 10.36], [0.72, 4.58, 11.43], [4.01, 2.67, 12.73], [3.19, 0.14, 12.74], [0.77, 4.49, 13.95], [3.08, 3.79, 15.01], [3.91, 1.27, 15.04], [0.81, 3.07, 16.15], [1.58, 0.56, 16.19], [3.12, 2.35, 17.3], [3.9, 4.87, 17.3], [0.78, 1.62, 18.48], [1.56, 4.14, 18.47], [3.91, 3.42, 19.59], [3.13, 0.91, 19.6], [1.56, 2.69, 20.76], [0.79, 0.17, 20.75], [3.91, 1.97, 21.88], [3.12, 4.5, 21.87], [0.76, 3.77, 23.06], [1.58, 1.25, 23.06], [1.58, 6.3, 2.32], [0.76, 8.82, 2.33], [3.9, 7.02, 3.51], [3.12, 9.54, 3.51], [1.56, 7.74, 4.62], [0.78, 5.22, 4.62], [3.9, 8.48, 5.78], [3.12, 5.95, 5.79], [0.78, 6.67, 6.91], [1.56, 9.2, 6.93], [3.12, 7.41, 8.07], [3.9, 9.93, 8.06], [0.77, 8.12, 9.18], [1.57, 5.59, 9.19], [3.91, 6.32, 10.37], [3.1, 8.83, 10.36], [1.58, 7.03, 11.44], [0.79, 9.51, 11.47], [3.94, 7.72, 12.7], [3.1, 5.21, 12.7], [1.58, 7.03, 13.95], [0.83, 9.57, 13.92], [3.11, 8.83, 15.03], [3.91, 6.3, 15.03], [0.78, 8.13, 16.19], [1.57, 5.58, 16.19], [3.13, 7.4, 17.32], [3.91, 9.92, 17.33], [0.79, 6.67, 18.47], [1.57, 9.2, 18.45], [3.91, 8.47, 19.6], [3.12, 5.94, 19.59], [1.56, 7.74, 20.76], [0.78, 5.22, 20.76], [3.91, 7.02, 21.87], [3.12, 9.54, 21.87], [0.76, 8.82, 23.06], [1.58, 6.3, 23.06], [6.26, 6.3, 2.32], [5.44, 8.82, 2.33], [8.59, 7.02, 3.51], [7.8, 9.54, 3.51], [6.24, 7.74, 4.63], [5.46, 5.22, 4.62], [8.59, 8.48, 5.79], [7.8, 5.96, 5.79], [5.46, 6.67, 6.91], [6.25, 9.19, 6.91], [7.8, 7.41, 8.06], [8.59, 9.93, 8.06], [5.46, 8.12, 9.18], [6.27, 5.6, 9.19], [8.57, 6.32, 10.36], [7.78, 8.86, 10.36], [6.26, 7.04, 11.44], [5.44, 9.55, 11.44], [8.45, 7.81, 12.71], [7.77, 5.25, 12.7], [6.26, 7.03, 13.96], [5.45, 9.54, 13.95], [7.8, 8.84, 15.04], [8.61, 6.31, 15.02], [5.46, 8.12, 16.2], [6.29, 5.6, 16.19], [7.82, 7.4, 17.32], [8.6, 9.91, 17.32], [5.47, 6.66, 18.47], [6.25, 9.19, 18.47], [8.59, 8.47, 19.6], [7.81, 5.95, 19.6], [6.25, 7.74, 20.76], [5.46, 5.21, 20.76], [8.6, 7.02, 21.88], [7.8, 9.54, 21.87], [5.45, 8.82, 23.06], [6.27, 6.3, 23.06], [6.26, 11.34, 2.32], [5.45, 13.87, 2.33], [8.59, 12.07, 3.51], [7.8, 14.59, 3.51], [6.24, 12.79, 4.62], [5.46, 10.27, 4.62], [8.59, 13.53, 5.78], [7.8, 11.01, 5.79], [5.46, 11.72, 6.91], [6.24, 14.24, 6.91], [7.8, 12.45, 8.07], [8.58, 14.98, 8.07], [5.45, 13.18, 9.19], [6.23, 10.65, 9.2], [8.59, 11.38, 10.36], [7.79, 13.9, 10.37], [6.25, 12.09, 11.44], [5.46, 14.61, 11.45], [8.59, 12.82, 12.71], [7.76, 10.31, 12.69], [6.28, 12.09, 13.96], [5.47, 14.61, 13.94], [7.81, 13.89, 15.03], [8.62, 11.35, 15.01], [5.47, 13.18, 16.2], [6.23, 10.64, 16.18], [7.81, 12.43, 17.31], [8.59, 14.97, 17.32], [5.47, 11.71, 18.48], [6.25, 14.23, 18.48], [8.6, 13.52, 19.6], [7.81, 11.0, 19.6], [6.25, 12.79, 20.76], [5.47, 10.26, 20.76], [8.59, 12.07, 21.87], [7.81, 14.59, 21.88], [5.45, 13.87, 23.06], [6.26, 11.34, 23.06], [1.5, 2.03, 11.95]], "top_of_the_easiest_route_A": [[0.76, 2.33, 0.0], [1.58, 4.86, 0.0], [3.11, 3.06, 1.25], [3.92, 0.54, 1.25], [3.11, 3.06, 24.13], [3.92, 0.54, 24.13], [0.76, 7.38, 0.0], [1.58, 9.9, 0.0], [3.11, 8.11, 1.25], [3.92, 5.59, 1.25], [3.11, 8.11, 24.13], [3.92, 5.59, 24.13], [5.45, 7.38, 0.0], [6.26, 9.9, 0.0], [7.79, 8.11, 1.25], [8.6, 5.59, 1.25], [7.79, 8.11, 24.13], [8.6, 5.59, 24.13], [5.45, 12.43, 0.0], [6.26, 14.95, 0.0], [7.79, 13.16, 1.25], [8.6, 10.64, 1.25], [7.79, 13.16, 24.13], [8.6, 10.64, 24.13], [1.58, 1.25, 2.32], [0.76, 3.77, 2.33], [3.9, 1.97, 3.5], [3.11, 4.49, 3.51], [1.55, 2.68, 4.63], [0.77, 0.16, 4.62], [3.89, 3.42, 5.79], [3.11, 0.9, 5.78], [0.76, 1.62, 6.9], [1.54, 4.14, 6.9], [3.1, 2.35, 8.07], [3.88, 4.87, 8.06], [0.74, 3.1, 9.18], [1.55, 0.5, 9.14], [3.94, 1.24, 10.33], [3.12, 3.83, 10.34], [0.73, 4.54, 11.56], [3.94, 2.71, 12.76], [3.15, 0.14, 12.75], [1.28, 3.11, 13.83], [3.22, 3.86, 15.12], [3.91, 1.28, 15.04], [0.79, 3.1, 16.26], [1.59, 0.57, 16.19], [3.14, 2.35, 17.32], [3.94, 4.89, 17.35], [0.8, 1.63, 18.46], [1.58, 4.16, 18.5], [3.92, 3.44, 19.6], [3.14, 0.92, 19.6], [1.57, 2.7, 20.76], [0.8, 0.17, 20.75], [3.92, 1.97, 21.88], [3.13, 4.5, 21.88], [0.77, 3.78, 23.06], [1.58, 1.25, 23.06], [1.58, 6.29, 2.32], [0.76, 8.82, 2.32], [3.9, 7.02, 3.51], [3.11, 9.54, 3.51], [1.55, 7.74, 4.62], [0.77, 5.21, 4.62], [3.89, 8.47, 5.78], [3.1, 5.94, 5.79], [0.77, 6.66, 6.91], [1.54, 9.18, 6.92], [3.1, 7.38, 8.07], [3.88, 9.92, 8.07], [0.76, 8.09, 9.18], [1.53, 5.56, 9.23], [3.9, 6.32, 10.37], [3.08, 8.82, 10.37], [1.56, 7.0, 11.45], [0.74, 9.44, 11.45], [3.93, 7.73, 12.7], [3.07, 5.18, 12.71], [1.56, 7.01, 13.96], [0.84, 9.55, 13.91], [3.1, 8.83, 15.02], [3.93, 6.34, 15.02], [0.79, 8.13, 16.18], [1.56, 5.6, 16.15], [3.14, 7.4, 17.32], [3.93, 9.92, 17.32], [0.8, 6.67, 18.46], [1.58, 9.21, 18.44], [3.92, 8.48, 19.6], [3.14, 5.97, 19.6], [1.57, 7.75, 20.76], [0.79, 5.22, 20.76], [3.92, 7.03, 21.88], [3.13, 9.55, 21.87], [0.77, 8.82, 23.06], [1.58, 6.3, 23.06], [6.26, 6.29, 2.32], [5.44, 8.82, 2.32], [8.58, 7.01, 3.5], [7.8, 9.54, 3.51], [6.23, 7.73, 4.62], [5.45, 5.21, 4.62], [8.57, 8.47, 5.78], [7.79, 5.94, 5.78], [5.45, 6.66, 6.91], [6.23, 9.18, 6.9], [7.78, 7.4, 8.06], [8.56, 9.92, 8.06], [5.44, 8.11, 9.18], [6.24, 5.58, 9.19], [8.51, 6.28, 10.33], [7.76, 8.84, 10.35], [6.22, 7.01, 11.43], [5.43, 9.54, 11.45], [8.46, 7.78, 12.65], [7.78, 5.23, 12.68], [6.28, 7.04, 13.94], [5.45, 9.55, 13.95], [7.84, 8.87, 15.02], [8.66, 6.34, 14.98], [5.51, 8.13, 16.18], [6.3, 5.62, 16.19], [7.83, 7.42, 17.32], [8.6, 9.93, 17.31], [5.48, 6.68, 18.47], [6.27, 9.2, 18.48], [8.6, 8.49, 19.6], [7.82, 5.96, 19.6], [6.26, 7.74, 20.76], [5.48, 5.22, 20.76], [8.6, 7.02, 21.88], [7.81, 9.55, 21.88], [5.45, 8.82, 23.06], [6.27, 6.3, 23.06], [6.26, 11.34, 2.32], [5.44, 13.86, 2.32], [8.58, 12.06, 3.5], [7.79, 14.59, 3.5], [6.24, 12.78, 4.62], [5.46, 10.26, 4.62], [8.58, 13.52, 5.78], [7.79, 11.0, 5.78], [5.44, 11.71, 6.9], [6.23, 14.22, 6.9], [7.79, 12.43, 8.07], [8.57, 14.96, 8.07], [5.43, 13.16, 9.18], [6.22, 10.64, 9.19], [8.58, 11.36, 10.38], [7.76, 13.87, 10.37], [6.22, 12.06, 11.45], [5.42, 14.59, 11.46], [8.59, 12.79, 12.72], [7.74, 10.29, 12.68], [6.27, 12.1, 13.95], [5.48, 14.62, 13.95], [7.82, 13.9, 15.02], [8.64, 11.39, 15.0], [5.48, 13.18, 16.2], [6.24, 10.66, 16.18], [7.83, 12.45, 17.31], [8.61, 14.99, 17.31], [5.48, 11.72, 18.47], [6.27, 14.24, 18.48], [8.61, 13.52, 19.59], [7.82, 11.01, 19.59], [6.26, 12.79, 20.76], [5.47, 10.27, 20.76], [8.6, 12.08, 21.87], [7.81, 14.6, 21.87], [5.45, 13.87, 23.05], [6.27, 11.35, 23.06], [1.52, 1.9, 11.53]]}, "run_times": ["search for forms and paths on the learned potential PET-MAD, 13 runs (95 to 176 atoms): 2 to 2,352 s each on 8 vCPUs (AMD EPYC, Intel Xeon).", "search for forms and paths on the learned potential PET-MAD, 2 runs (175 to 177 atoms): 1,508 to 10,372 s each on 16 vCPUs (AMD EPYC).", "force constants on the learned potential PET-MAD, from which DFT's optimiser starts, 8 runs (175 to 176 atoms): 59 to 235 s each on 8 vCPUs (AMD EPYC, Intel Xeon).", "r²SCAN relaxations of forms, paths and saddles in the DFT code, 9 runs (175 to 176 atoms): 27 to 87 s each on one H100.", "r²SCAN single point, with a search for lower electronic states, in the DFT code, 14 runs (175 to 176 atoms): 60 to 81 s each on one H100.", "PBEsol stresses of the perfect crystal, for its lattice, in the DFT code (2 atoms): 13 s on 16 vCPUs (AMD EPYC).", "PBEsol single point, with a search for lower electronic states, in the DFT code, 4 runs (175 to 176 atoms): 27 to 31 s each on one H100.", "RPBE stresses of the perfect crystal, for its lattice, in the DFT code (2 atoms): 13 s on 16 vCPUs (AMD EPYC).", "RPBE single point, with a search for lower electronic states, in the DFT code, 5 runs (175 to 176 atoms): 27 to 35 s each on one H100.", "r²SCAN single point, with a search for lower electronic states, in the DFT code (176 atoms): 61 s on one H200.", "PBEsol single point, with a search for lower electronic states, in the DFT code (176 atoms): 31 s on one H200.", "r²SCAN relaxations of forms, paths and saddles in the DFT code, 7 runs (95 to 96 atoms): 210 to 644 s each on 8 vCPUs (AMD EPYC 9755).", "r²SCAN single point, with a search for lower electronic states, in the DFT code, 7 runs (95 to 96 atoms): 676 to 1,070 s each on 8 vCPUs (AMD EPYC, AMD EPYC 9755).", "PBEsol single point, with a search for lower electronic states, in the DFT code, 5 runs (95 to 96 atoms): 238 to 498 s each on 8 vCPUs (AMD EPYC, AMD EPYC 9755).", "RPBE single point, with a search for lower electronic states, in the DFT code, 5 runs (95 to 96 atoms): 251 to 838 s each on 8 vCPUs (AMD EPYC, AMD EPYC 9755)."]}